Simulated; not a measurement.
{"series": "Reactions with SiH4 in the gas: [3+2] addition, by its H–SiH3, at a precursor's O", "what_changes": "the precursor, which may be a fragment of one or the product of its earlier exchanges, and may never have been made", "about": "These values are gathered from the members' own records, and the series may have further members that aren't given here. A pair of members is compared in the methods that have both. The methods disagree on it if two put it in opposite orders, each by more than any stated margin, and it's otherwise too close to tell if one is within that margin. Signs are counted likewise. A percentage is null where the mean size is within the margin. Agreement between methods doesn't show that they're right.", "quantities": [{"quantity": "the reaction's enthalpy at 298 K, in kJ/mol", "methods_and_checks": ["Single points in def2-TZVPD in PySCF, on ωB97X-D3(BJ) structures (or in a few cases ωB97X-V's) that the learned potential OrbMol-v2 proposed, with harmonic thermal terms. Each is one reaction of free molecules in the gas, which was listed by rule, and the pair may react faster in another way. Against measurements on small molecules, ωB97M-V missed three of our five marks. Its reaction enthalpies are off by 7 kJ/mol on average (8%) in 27 cases with no transition metal, which passed, and by 20 (24%) in 14 with one, which missed. Its 16 rates of abstraction are off threefold on average, which passed. Its 12 other rates are off twentyfold, and their changes between like cases by 106%, which missed. The worst are its only two of transition metals: Ti(NMe2)4 with NH3 is ten million times too slow, for no known reason, and Fe(CO)4 with H2, which changes spin, 20,000 times too fast. Its 20 activation energies are off by 7 kJ/mol (42%), which missed. In that order CCSD(T), which lacks that Ti case, is off by 6%, 16%, elevenfold, eightfold and 21%. Four more cases have no calculated rate. Nearly all the rates are of silanes and germanes, and none is of Mo, W, Ru, Rh or Ir, nor of an exchange between centres, a silylation, an addition to an oxo or a transfer of O."], "members": [{"member": "CrO2Cl2 + SiH4 → Cr(SiH3O)(OH)Cl2 (Cr(SiH3O)(OH)Cl2 as a triplet)", "note": "Its own record has doubts.", "ωB97M-V": -359.7, "PW6B95-D3(BJ)": -341.7, "PBE0-D3(BJ)": -336.8, "r²SCAN-D4": -248.2}, {"member": "MoO2(acac)2 + SiH4 → Mo(SiH3O)(acac)2(OH) (acac is acetylacetonate, C5H7O2) (Mo(SiH3O)(acac)2(OH) as a triplet)", "note": "Its own record has doubts.", "ωB97M-V": -154.3, "PW6B95-D3(BJ)": -127.4, "PBE0-D3(BJ)": -131.9, "r²SCAN-D4": -93.7}, {"member": "MoO2Br2 + SiH4 → Mo(SiH3O)(OH)Br2 (Mo(SiH3O)(OH)Br2 as a triplet)", "note": "Its own record has doubts.", "ωB97M-V": -100.4, "PW6B95-D3(BJ)": -79.0, "PBE0-D3(BJ)": -79.9, "r²SCAN-D4": -34.3}, {"member": "MoO2Cl2 + SiH4 → Mo(SiH3O)(OH)Cl2 (Mo(SiH3O)(OH)Cl2 as a triplet)", "note": "Its own record has doubts.", "ωB97M-V": -93.7, "PW6B95-D3(BJ)": -73.0, "PBE0-D3(BJ)": -73.7, "r²SCAN-D4": -28.3}, {"member": "MoO2F2 + SiH4 → Mo(SiH3O)(OH)F2 (Mo(SiH3O)(OH)F2 as a triplet)", "note": "Its own record has doubts.", "ωB97M-V": -55.4, "PW6B95-D3(BJ)": -36.5, "PBE0-D3(BJ)": -34.5, "r²SCAN-D4": 12.0}, {"member": "MoO2I2 + SiH4 → Mo(SiH3O)(OH)I2 (Mo(SiH3O)(OH)I2 as a triplet)", "note": "Its own record has doubts.", "ωB97M-V": -107.9, "PW6B95-D3(BJ)": -86.5, "PBE0-D3(BJ)": -87.5, "r²SCAN-D4": -42.4}, {"member": "OsO4 + SiH4 → OsO2(SiH3O)(OH)", "note": "Its own record has doubts.", "ωB97M-V": -238.6, "PW6B95-D3(BJ)": -202.9, "PBE0-D3(BJ)": -192.9, "r²SCAN-D4": -139.2}, {"member": "RuO4 + SiH4 → RuO2(SiH3O)(OH)", "note": "Its own record has doubts.", "ωB97M-V": -359.7, "PW6B95-D3(BJ)": -318.3, "PBE0-D3(BJ)": -305.1, "r²SCAN-D4": -232.7}, {"member": "WO2Cl2 + SiH4 → W(SiH3O)(OH)Cl2 (W(SiH3O)(OH)Cl2 as a triplet)", "note": "Its own record has doubts.", "ωB97M-V": -1.0, "PW6B95-D3(BJ)": 19.8, "PBE0-D3(BJ)": 14.2, "r²SCAN-D4": 47.9}], "agreement": {"margin": 4.0, "all methods": {"on_each_member's_sign": {"agree": 7, "disagree": 1, "too_close_to_tell": 1}, "on_each_pair's_order": {"agree": 35, "disagree": 0, "too_close_to_tell": 1}}, "PW6B95-D3(BJ) against ωB97M-V": {"on_each_member's_sign": {"agree": 8, "disagree": 0, "too_close_to_tell": 1}, "on_each_pair's_order": {"agree": 35, "disagree": 0, "too_close_to_tell": 1}, "mean_difference": 25.0, "mean_absolute_difference_as_percent_of_the_mean_size": 15.3, "mean_absolute_difference_in_changes_between_members_as_percent_of_their_mean_size": 5.8}, "PBE0-D3(BJ) against ωB97M-V": {"on_each_member's_sign": {"agree": 8, "disagree": 0, "too_close_to_tell": 1}, "on_each_pair's_order": {"agree": 35, "disagree": 0, "too_close_to_tell": 1}, "mean_difference": 27.0, "mean_absolute_difference_as_percent_of_the_mean_size": 16.5, "mean_absolute_difference_in_changes_between_members_as_percent_of_their_mean_size": 9.0}, "r²SCAN-D4 against ωB97M-V": {"on_each_member's_sign": {"agree": 7, "disagree": 1, "too_close_to_tell": 1}, "on_each_pair's_order": {"agree": 35, "disagree": 0, "too_close_to_tell": 1}, "mean_difference": 79.1, "mean_absolute_difference_as_percent_of_the_mean_size": 48.4, "mean_absolute_difference_in_changes_between_members_as_percent_of_their_mean_size": 19.9}}}, {"quantity": "the enthalpy of the fastest path's highest saddle over the free reactants at 298 K, in kJ/mol", "methods_and_checks": ["Single points in def2-TZVPD in PySCF, on ωB97X-D3(BJ) structures (or in a few cases ωB97X-V's) that the learned potential OrbMol-v2 proposed, with harmonic thermal terms. Each is one reaction of free molecules in the gas, which was listed by rule, and the pair may react faster in another way. Against measurements on small molecules, ωB97M-V missed three of our five marks. Its reaction enthalpies are off by 7 kJ/mol on average (8%) in 27 cases with no transition metal, which passed, and by 20 (24%) in 14 with one, which missed. Its 16 rates of abstraction are off threefold on average, which passed. Its 12 other rates are off twentyfold, and their changes between like cases by 106%, which missed. The worst are its only two of transition metals: Ti(NMe2)4 with NH3 is ten million times too slow, for no known reason, and Fe(CO)4 with H2, which changes spin, 20,000 times too fast. Its 20 activation energies are off by 7 kJ/mol (42%), which missed. In that order CCSD(T), which lacks that Ti case, is off by 6%, 16%, elevenfold, eightfold and 21%. Four more cases have no calculated rate. Nearly all the rates are of silanes and germanes, and none is of Mo, W, Ru, Rh or Ir, nor of an exchange between centres, a silylation, an addition to an oxo or a transfer of O."], "members": [{"member": "OsO4 + SiH4 → OsO2(SiH3O)(OH)", "note": "Its own record has doubts.", "ωB97M-V": 72.0, "PW6B95-D3(BJ)": 61.9, "PBE0-D3(BJ)": 55.8, "r²SCAN-D4": 57.1}, {"member": "RuO4 + SiH4 → RuO2(SiH3O)(OH)", "note": "Its own record has doubts.", "ωB97M-V": 32.2, "PW6B95-D3(BJ)": 23.7, "PBE0-D3(BJ)": 18.8, "r²SCAN-D4": 21.2}], "agreement": {"margin": 4.0, "all methods": {"on_each_member's_sign": {"agree": 2, "disagree": 0}, "on_each_pair's_order": {"agree": 1, "disagree": 0}}, "PW6B95-D3(BJ) against ωB97M-V": {"on_each_member's_sign": {"agree": 2, "disagree": 0}, "on_each_pair's_order": {"agree": 1, "disagree": 0}, "mean_difference": -9.3, "mean_absolute_difference_as_percent_of_the_mean_size": 17.9, "mean_absolute_difference_in_changes_between_members_as_percent_of_their_mean_size": 4.0}, "PBE0-D3(BJ) against ωB97M-V": {"on_each_member's_sign": {"agree": 2, "disagree": 0}, "on_each_pair's_order": {"agree": 1, "disagree": 0}, "mean_difference": -14.8, "mean_absolute_difference_as_percent_of_the_mean_size": 28.4, "mean_absolute_difference_in_changes_between_members_as_percent_of_their_mean_size": 7.0}, "r²SCAN-D4 against ωB97M-V": {"on_each_member's_sign": {"agree": 2, "disagree": 0}, "on_each_pair's_order": {"agree": 1, "disagree": 0}, "mean_difference": -13.0, "mean_absolute_difference_as_percent_of_the_mean_size": 24.9, "mean_absolute_difference_in_changes_between_members_as_percent_of_their_mean_size": 9.8}}}]}